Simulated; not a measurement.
{"property": "how strain changes a point defect's energies", "host": "cuprite Cu2O", "formula": "Cu2O", "defect": "an interstitial H", "symbol": "H_i", "method": "Plane-wave PAW DFT, in a supercell of 120 sites with one k-point away from Γ, Gaussian smearing of 0.01 eV and no symmetry, at 0 K and without vibrations, dispersion or spin–orbit coupling. Each charge starts from its own lowest site, structure and spin, which a search of many sites, rebonded shapes and random moves had found in r²SCAN and HSE06, without strain and with an older build. HSE06 relaxed the atoms to 0.005 eV/Å without strain, and to 0.01 at each strain of the series. DD-r²SCAN, r²SCAN and HSEsol each moved the atoms again, without strain. Each method has its own lattice and elastic constants, and its cutoff's middle is 510 eV in HSE06, 570 eV in DD-r²SCAN, 570 eV in r²SCAN and 570 eV in HSEsol. DD-r²SCAN is a dielectric-dependent global hybrid on r²SCAN, whose 12.1% of exact exchange is the inverse of r²SCAN's optical permittivity. Each relaxed cell was searched for lower electronic states, with an open shell's net spin held. A strained one starts from the unstrained structure and magnetic order, so another form may come lower under strain. Dipoles come from the stress less the perfect supercell's, averaged over the defect's own symmetry. Charged formation energies have Kumagai and Oba's correction, with r²SCAN's static permittivity and its slope in the strain. Their dipoles take the band edge's own slope, in place of the program's estimated offset.", "known_error": "Against measurements, and as a share of their mean size, HSE06 missed the volumes of 12 dopants in Si, Ge, GaAs and diamond by 20% on average, the pressure shifts of 16 levels in Si, Ge, GaAs and InP by 19%, and the traceless dipoles of 6 defects in Si and diamond by 26%, with every clear sign right. Most of those levels' shifts are largely the band's own. No other host was checked, and so no oxide or nitride.", "definitions": "Strain and stress are positive in tension. The conventional cell's a lies along x and its b in the plane of x and y, and tensors are listed as xx, yy, zz, yz, xz and xy. The elastic dipole is minus the formation energy's slope in the strain, with the atoms' chemical potentials fixed. The relaxation volume is that energy's slope in the pressure, where 1 Å³ is 6.24 meV/GPa. It's the crystal's change of volume at a fixed number of sites. An atom's listed neighbours are only its nearest, and may leave out bonds that are over about a tenth longer. A charged defect's values depend on where its electrons go, and have the Fermi level tied to the valence band's top unless they name the conduction band. Where a strain splits either edge, dipoles and slopes take its mean, while the series takes the highest valence state and the lowest conduction one. Under biaxial strain the crystal is a film on the named plane with a free face, and under uniaxial stress a bar along the named direction with free sides, both by linear elasticity. Slopes are for the printed orientation under each equivalent plane or direction. The series takes at each sign the one that lowers the energy most, as if the defect could turn. Each charge is oriented and turned by itself, so the difference of two charges' printed slopes needn't be a level's. The values hold only for the printed form and its copies under the host's symmetry. Any form on an unlike site or along an unlike bond wasn't strained, though it can lie close in energy and have slopes of the other sign.", "notes": ["By the search it can also take the charge -1, at which it wasn't strained.", "All the methods share a supercell and k-point that needn't have the host's symmetry. Where an unpaired electron has nearly equal orbitals to choose from, that can pick one or turn the dipole.", "r²SCAN has no value for the charge +1, since an atom moved 0.46 Å from HSE06's structure."], "host_crystal": {"space_group": "Pn-3m", "a_b_c_Å": {"HSE06": [4.282, 4.282, 4.282], "DD-r²SCAN": [4.249, 4.249, 4.249], "r²SCAN": [4.247, 4.247, 4.247], "HSEsol": [4.227, 4.227, 4.227]}, "volume_per_atom_Å3": {"HSE06": 13.08, "DD-r²SCAN": 12.78, "r²SCAN": 12.77, "HSEsol": 12.59}, "bulk_modulus_GPa": {"HSE06": 114, "DD-r²SCAN": 126, "r²SCAN": 128, "HSEsol": 129}, "elastic_constants_in_HSE06_GPa": {"C11": 127, "C12": 108, "C44": 13}, "band_gap_eV": {"HSE06": 1.97, "DD-r²SCAN": 1.83, "r²SCAN": 0.79, "HSEsol": 2.05}, "gap_under_pressure_meV_per_GPa": {"HSE06": 23.9, "DD-r²SCAN": 20.7, "r²SCAN": 18.2, "HSEsol": 23.0}, "dipole_to_add_per_unit_charge_for_the_conduction_band_in_HSE06_eV": [2.7, 2.7, 2.7, 0.0, 0.0, 0.0]}, "states": [{"charge": 1, "net_spin_μB": 0, "structure_in_HSE06": {"point_group_within_0.1_Å": "m", "in_words": "One H lies between the sites, with 1 O at 0.97 Å. One Cu lies between the sites, with 2 O at 1.85 to 1.96 Å and 5 Cu at 2.43 to 2.55 Å. A site of Cu, which in the perfect crystal has 2 neighbours at a mean 1.85 Å, is empty, with 1 O at 1.81 Å and 1 O at 2.01 Å from its middle. The host's other largest moves are Cu by 0.32 Å and Cu by 0.31 Å.", "nearest_atoms_Å": ["Cu 1.39 -0.12 0.12", "H -0.96 0.29 -0.29", "O -1.48 0.87 -0.86", "O 0.71 -1.34 1.34", "O 2.68 0.92 -0.93", "Cu 1.77 -0.09 -2.28", "Cu 1.77 2.27 0.09", "Cu 1.74 -2.55 0.32", "Cu 1.72 -0.30 2.56", "Cu 3.94 -0.11 0.09"]}, "Bader_charges_and_volumes_in_HSE06": "H +0.59 e and 2.6 Å³; Cu +0.49 e and 13.6 Å³; the perfect host's Cu +0.58 e and 14.2 Å³; the perfect host's O -1.16 e and 10.9 Å³", "elastic_dipole_eV": {"HSE06": [6.1, 7.5, 7.5, 0.2, 0.3, -0.3], "DD-r²SCAN": [2.8, 4.0, 4.0, 0.4, -0.4, 0.4], "HSEsol": [4.1, 5.4, 5.4, 0.3, -0.1, 0.1]}, "relaxation_volume_Å3": {"HSE06": 9.9, "DD-r²SCAN": 4.6, "HSEsol": 6.2}, "relaxation_volume_with_the_Fermi_level_at_the_conduction_band_Å3": {"HSE06": 13.7, "DD-r²SCAN": 7.9, "HSEsol": 9.9}, "slopes_of_the_formation_energy": {"meV_per_%_of_biaxial_strain": {"(0 0 1), (0 1 0)": {"HSE06": -8, "DD-r²SCAN": 2, "HSEsol": 0}, "(1 0 0)": {"HSE06": -47, "DD-r²SCAN": -31, "HSEsol": -37}}, "meV_per_%_of_strain_under_uniaxial_stress": {"[1 1 0], [1 0 -1]": {"HSE06": 1, "DD-r²SCAN": -5, "HSEsol": -2}, "[1 0 1], [1 -1 0]": {"HSE06": -7, "DD-r²SCAN": 6, "HSEsol": 2}, "[0 1 1]": {"HSE06": -18, "DD-r²SCAN": -14, "HSEsol": -16}, "[0 1 -1]": {"HSE06": -14, "DD-r²SCAN": -4, "HSEsol": -8}}}}, {"charge": 0, "net_spin_μB": 1, "structure_in_HSE06": {"point_group_within_0.04_Å": "-42m", "in_words": "One H lies between the sites, with 4 Cu at 1.81 to 1.83 Å. The largest moments, in μB, are 0.18 on Cu, 0.18 on Cu, 0.17 on Cu and 0.17 on Cu.", "nearest_atoms_Å": ["H 0.00 0.00 0.00", "Cu -0.99 1.14 1.00", "Cu -0.99 -1.14 -1.00", "Cu 1.01 -1.14 1.00", "Cu 1.01 1.14 -1.00"]}, "Bader_charges_and_volumes_in_HSE06": "H -0.28 e and 4.7 Å³", "elastic_dipole_eV": {"HSE06": [1.2, 3.1, 1.2, 0.0, 0.0, 0.0], "DD-r²SCAN": [1.0, 2.9, 1.0, 0.0, 0.0, 0.0], "r²SCAN": [1.0, 2.6, 1.0, 0.0, 0.0, 0.0], "HSEsol": [1.1, 2.9, 1.1, 0.0, 0.0, 0.0]}, "relaxation_volume_Å3": {"HSE06": 2.6, "DD-r²SCAN": 2.1, "r²SCAN": 1.9, "HSEsol": 2.1}, "slopes_of_the_formation_energy": {"meV_per_%_of_biaxial_strain": {"(0 0 1), (1 0 0)": {"HSE06": -22, "DD-r²SCAN": -21, "r²SCAN": -19, "HSEsol": -21}, "(0 1 0)": {"HSE06": 28, "DD-r²SCAN": 29, "r²SCAN": 27, "HSEsol": 29}}, "meV_per_%_of_strain_under_uniaxial_stress": {"[1 1 0], [1 -1 0], [0 1 1], [0 1 -1]": {"HSE06": -7, "DD-r²SCAN": -6, "r²SCAN": -4, "HSEsol": -6}, "[1 0 1], [1 0 -1]": {"HSE06": 9, "DD-r²SCAN": 8, "r²SCAN": 6, "HSEsol": 9}}}}], "levels": [{"transition": "(+1/0)", "above_the_valence_band_eV": {"HSE06": 0.78, "DD-r²SCAN": 0.35, "HSEsol": 0.7}, "growth_of_its_distance_from_the_valence_band_meV_per_GPa": {"HSE06": -46, "DD-r²SCAN": -16, "HSEsol": -25}, "growth_of_its_distance_from_the_conduction_band_meV_per_GPa": {"HSE06": 70, "DD-r²SCAN": 36, "HSEsol": 48}}], "agreement_of_the_methods": "Each of the defect's volumes and slopes has 3 to 4 methods. Of the 12 that aren't close to zero, they differ on the sign of 1 (the biaxial slope for the charge +1 on (0 0 1)), and their range is a median 42% of the largest size. They agree on the order of the charges' volumes.", "series_in_HSE06": {"hydrostatic_pressure": {"volume_change_%": [-1.5, 0.0, 1.5], "pressure_GPa": [1.77, 0.0, -1.64], "band_gap_eV": [2.007, 1.966, 1.925], "charge_+1": {"change_in_formation_energy_meV": [92, 0, -118], "the_same_at_the_conduction_band_meV": [133, 0, -158], "mean_distance_from_H_to_its_1_nearest_O_Å": [0.968, 0.967, 0.966]}, "charge_0": {"change_in_formation_energy_meV": [26, 0, -28], "mean_distance_from_H_to_its_4_nearest_Cu_Å": [1.815, 1.817, 1.82]}, "(+1/0)_above_the_valence_band_eV": [0.715, 0.781, 0.871]}, "biaxial_strain_on_(0 0 1)_unless_another_is_named": {"strain_%": [-2.0, -1.0, 0.0, 1.0, 2.0], "stress_GPa": [-1.04, -0.52, 0.0, 0.51, 1.02], "volume_change_per_unit_strain": 0.3, "band_gap_eV": [1.921, 1.945, 1.966, 1.904, 1.847], "rise_of_the_valence_top_beyond_its_mean_slope_meV": [54, 27, 0, 51, 96], "charge_+1": {"plane": ["(0 0 1)", "(0 0 1)", null, "(1 0 0)", "(1 0 0)"], "change_in_formation_energy_meV": [79, 38, 0, 5, 4], "the_same_at_the_conduction_band_meV": [34, 17, 0, -57, -114], "mean_distance_from_H_to_its_1_nearest_O_Å": [0.967, 0.967, 0.967, 0.967, 0.967]}, "charge_0": {"plane": ["(0 1 0)", "(0 1 0)", null, "(0 0 1)", "(0 0 1)"], "change_in_formation_energy_meV": [-51, -27, 0, -22, -43], "mean_distance_from_H_to_its_4_nearest_Cu_Å": [1.821, 1.82, 1.817, 1.819, 1.82]}, "(+1/0)_above_the_valence_band_eV": [0.651, 0.716, 0.781, 0.754, 0.733]}, "uniaxial_stress_along_[1 1 0]_unless_another_is_named": {"strain_%": [-1.0, 0.0, 1.0], "stress_GPa": [-0.35, 0.0, 0.35], "volume_change_per_unit_strain": 0.1, "band_gap_eV": [1.945, 1.966, 1.945], "rise_of_the_valence_top_beyond_its_mean_slope_meV": [23, 0, 17], "charge_+1": {"direction": ["[1 1 0]", null, "[0 1 1]"], "change_in_formation_energy_meV": [22, 0, -1], "the_same_at_the_conduction_band_meV": [1, 0, -21], "mean_distance_from_H_to_its_1_nearest_O_Å": [0.967, 0.967, 0.967]}, "charge_0": {"direction": ["[1 0 1]", null, "[1 1 0]"], "change_in_formation_energy_meV": [-9, 0, -8], "mean_distance_from_H_to_its_4_nearest_Cu_Å": [1.817, 1.817, 1.818]}, "(+1/0)_above_the_valence_band_eV": [0.75, 0.781, 0.774]}}, "run_times": ["HSE06 relaxation and search for lower states of the perfect supercell, in the DFT code (120 atoms): 37 s on one H200.", "HSE06 relaxation and search for lower states, in the DFT code, 2 runs (121 atoms): 43 to 57 s each on one H200.", "HSE06 relaxations and searches for lower states under strain of the perfect supercell, in the DFT code, 6 runs (120 atoms): 62 to 123 s each on one H200.", "HSE06 relaxations and searches for lower states under strain, in the DFT code, 2 runs (121 atoms): 200 to 536 s each on one H200.", "HSE06 relaxations and searches for lower states under strain of the perfect supercell, in the DFT code (120 atoms): 118 s on one H100.", "DD-r²SCAN relaxation and search for lower states of the perfect supercell, in the DFT code (120 atoms): 50 s on one H100.", "DD-r²SCAN relaxation and search for lower states, in the DFT code, 2 runs (121 atoms): 46 to 64 s each on one H200.", "r²SCAN relaxation and search for lower states of the perfect supercell, in the DFT code (120 atoms): 319 s on 8 vCPUs (AMD EPYC).", "r²SCAN relaxation and search for lower states, in the DFT code, 2 runs (121 atoms): 447 to 796 s each on 8 vCPUs (AMD EPYC).", "HSEsol relaxation and search for lower states of the perfect supercell, in the DFT code (120 atoms): 57 s on one H200.", "HSEsol relaxation and search for lower states, in the DFT code, 2 runs (121 atoms): 56 to 63 s each on one H200."]}